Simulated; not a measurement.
{"formula": "Ti3Ir2Si3", "space_group": "Cmcm", "property": "Bader charges", "method": {"name": "r²SCAN, with Bader's analysis of the density", "program": "our DFT code", "known_error": "In our tests on over 100 crystals, our DFT code's and VASP's mean charges of an element differed by 0.01 e in the median, and by about 0.3 e at most, in perchlorates, where our DFT code's match a calculation with all the electrons."}, "notes": ["Sites are numbered by element in the order of the structure's list, and are given only where an element's atoms differ by 0.05 e or more.", "A Bader charge is not an oxidation state: in a salt it's usually smaller, and in an alloy it also counts how the atoms share the space.", "Our own script averages the atoms' charges, and gives any maximum of the density on a bond between two like atoms of a non-metal or metalloid to those atoms.", "Electrons between the atoms, as in an electride, count as an atom's unless the density has a maximum there.", "The values leave out spin–orbit coupling."], "values": {"mean_charges_e": {"Ti": 1.42, "Ir": -2.14, "Si": 0.01}, "charges_of_unlike_sites_e": {"Ti1": 1.46, "Ti2": 1.4, "Si1": -0.57, "Si2": 0.3}, "mean_basin_volumes_Å3": {"Ti": 10.6, "Ir": 22.3, "Si": 14.1}}, "structure": {"cell": {"a": 3.815, "b": 10.032, "c": 12.389}, "sites": [["Ti", "4c", 0, 0.1477, 0.25], ["Ti", "8f", 0, 0.4329, 0.116], ["Ir", "8f", 0, 0.2751, 0.587], ["Si", "4c", 0, 0.8569, 0.25], ["Si", "8f", 0, 0.1003, 0.0454]], "relaxed_in": "r²SCAN", "starting_structure": "a guess, made by putting other elements into a known structure and scaling its cell"}, "ground_state": {"method": "r²SCAN", "program": "our DFT code", "energy_above_hull_meV_per_atom": 82, "magnetic_order": "none"}, "run_times": {"this_property": ["Our DFT code, r²SCAN single point with Bader charges (16 atoms, 450 k-points): 49 s on 16 vCPUs (Intel Xeon)."]}}